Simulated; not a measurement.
{"formula": "LuNi2Be3", "space_group": "P6/mmm", "property": "Bader charges", "method": {"name": "r²SCAN, with Bader's analysis of the density", "program": "our DFT code", "known_error": "In our tests on over 100 crystals, our DFT code's and VASP's mean charges of an element differed by 0.01 e in the median, and by about 0.3 e at most, in perchlorates, where our DFT code's match a calculation with all the electrons."}, "notes": ["A Bader charge is not an oxidation state: in a salt it's usually smaller, and in an alloy it also counts how the atoms share the space.", "Our own script averages the atoms' charges, and gives any maximum of the density on a bond between two like atoms of a non-metal or metalloid to those atoms.", "Electrons between the atoms, as in an electride, count as an atom's unless the density has a maximum there."], "values": {"mean_charges_e": {"Lu": 1.53, "Ni": -2.67, "Be": 1.27}, "mean_basin_volumes_Å3": {"Lu": 14.1, "Ni": 22.3, "Be": 3.8}}, "structure": {"cell": {"a": 4.753, "c": 3.589}, "sites": [["Lu", "1a", 0, 0, 0], ["Ni", "2c", "1/3", "2/3", 0], ["Be", "3g", 0.5, 0, 0.5]], "relaxed_in": "r²SCAN", "starting_structure": "a guess, made by putting other elements into another crystal's structure, and relaxing or resizing it with learned potentials"}, "ground_state": {"method": "r²SCAN", "program": "our DFT code", "energy_above_hull_meV_per_atom": 6, "magnetic_order": "none"}, "run_times": {"this_property": ["Our DFT code, r²SCAN single point with Bader charges (6 atoms, 1,694 k-points): 18 s on 4 vCPUs (AMD EPYC)."]}}